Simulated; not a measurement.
{"reaction": "Hf(CH3)2Cp2 + HOSiH2OSiH2OH → Hf(OSiH2OSiH2OH)(CH3)Cp2 + CH4", "site": "HOSiH2OSiH2OH stands for a pair of neighbouring silanols. The surface is silica.", "what": "Exchange. It was sought as a relay, in which the first OH binds to the molecule's centre and gives its H to the second OH, which gives its own to the ligand.", "abbreviations": {"Cp": "cyclopentadienyl, C5H5"}, "about": "In area-selective deposition, unwanted growth often starts at a few sites or flaws of the surface that should stay bare. This is one first reaction at such a site, of a precursor, a fragment of one, an inhibitor, a co-reactant or a by-product. The second reactant is a small molecule that stands for one site of a surface, and its other groups only cap the bonds that would go on into the solid. It's free in the gas, so it lacks the solid's stiffness, crowding and neighbouring sites, and a cap that bends round and binds can set a value or a trend. Each molecule is taken as a monomer, though some dimerise, as many of Al's do. The entropies and rates are those of two free molecules, so they don't give a chance of sticking to a surface. The reaction was listed by rule, so the same pair may react faster in another way, and its molecules may never have been made. A complex may be held by a cap, and needn't be the lowest. Formulas show which atoms were joined at the start, and no multiple bonds.", "method": {"program": "PySCF 2.15.1, in Gaussian basis sets with density fitting. Elements beyond Kr have scalar-relativistic core potentials, and lighter ones no relativity.", "search": "The learned potential OrbMol-v2 searched each molecule's shapes, conformers and spins. It sought the path from random guesses with the bonds half made, and by drawing the free molecules together, and followed each saddle down on both sides. Isomers of one complex are taken to interconvert freely.", "structures": "The lowest few forms of each molecule and the lowest path's saddles were relaxed in ωB97X-D3(BJ), in def2-TZVP with def2-SVP on C and H. So were that path's intermediates, and the reactants' complex and the deepest one where the potential binds them by over 34 kJ/mol, in one whole spin. That functional also gave the harmonic vibrations (by finite differences), the dipoles, the Mayer bond orders and the Hirshfeld charges, whose free atoms are spherical, spin-restricted Hartree–Fock ones.", "energies": "Single points on those structures in def2-TZVPD, with no counterpoise correction. ωB97M-V is the main method, and each molecule has the spin that is lowest in it. Open shells are unrestricted, and so is a singlet saddle, pair's complex or molecule with a partly filled d shell, where ωB97X-D3(BJ) finds that lower. Those states were tested for stability only in that functional, from which the others start. The d⁰ molecules of Cr, Ru and Os were tested too, unless a doubt says otherwise, but are taken as open shells only where all four functionals prefer that by 8 kJ/mol or more, since exact exchange favours it. Other singlet molecules are restricted and untested. r²SCAN has no exact exchange, and usually puts barriers too low. Spin–orbit coupling is left out, but for the levels of free O, OH and halogen atoms, which are from separate first-order PBE0 runs in our DFT code.", "thermal_terms": "Ideal gases at 1 bar, of rigid rotors with unscaled harmonic vibrations, each in one conformer. The entropy of modes under about 100 cm⁻¹ is damped by Grimme's formula. All the methods share these terms."}, "known_errors": ["Against measurements on small molecules, ωB97M-V missed three of our five marks. Its reaction enthalpies are off by 7 kJ/mol on average (8%) in 27 cases with no transition metal, which passed, and by 20 (24%) in 14 with one, which missed. Its 16 rates of abstraction are off threefold on average, which passed. Its 12 other rates are off twentyfold, and their changes between like cases by 106%, which missed. The worst are its only two of transition metals: Ti(NMe2)4 with NH3 is ten million times too slow, for no known reason, and Fe(CO)4 with H2, which changes spin, 20,000 times too fast. Its 20 activation energies are off by 7 kJ/mol (42%), which missed. In that order CCSD(T), which lacks that Ti case, is off by 6%, 16%, elevenfold, eightfold and 21%. Four more cases have no calculated rate. Nearly all the rates are of silanes and germanes, and none is of Mo, W, Ru, Rh or Ir, nor of an exchange between centres, a silylation, an addition to an oxo or a transfer of O.", "In 47 random cases with a rate, most of them small, a separate search from other random starts gave one over ten times higher in 1 (2%), by 300,000 times, and over ten times lower in 2.", "DFT refines only the potential's lowest saddle for a stage, unless that fails. ", "No site's model was checked against a measurement on a surface. So a small difference between two sites may be chance."], "molecules": {"Hf(CH3)2Cp2": {"spin": "singlet", "reacting_bonds": ["Hf–C 2.25 Å, order 1.07"], "charges_e": ["Hf +0.53"], "symmetry_number": 2}, "HOSiH2OSiH2OH": {"spin": "singlet", "reacting_bonds": ["H–O 0.97 Å, order 0.93", "H–O 0.96 Å, order 0.94"], "dipole_D": 2.44, "symmetry_number": 1}, "Hf(OSiH2OSiH2OH)(CH3)Cp2": {"spin": "singlet", "reacting_bonds": ["Hf–O 1.98 Å, order 0.94", "H–O 0.97 Å, order 0.91"], "charges_e": ["Hf +0.59"], "dipole_D": 4.31, "symmetry_number": 1}, "CH4": {"spin": "singlet", "reacting_bonds": ["H–C 1.10 Å, order 1.00"], "dipole_D": 0.0, "symmetry_number": 12}}, "run_times": ["search over shapes, conformers and spins, with the learned potential OrbMol-v2, 2 runs (29 to 35 atoms): 193 to 553 s each on 16 vCPUs (AMD EPYC).", "ωB97X-D3(BJ) relaxations and vibrations, and single points in four functionals, in PySCF, 2 runs (11 to 29 atoms): 267 to 4,411 s each on 8 vCPUs (AMD EPYC).", "search over shapes, conformers and spins, with the learned potential OrbMol-v2, 2 runs (5 to 11 atoms): 9 to 36 s each on 4 vCPUs (Intel Xeon).", "ωB97X-D3(BJ) relaxations and vibrations, and single points in four functionals, in PySCF (35 atoms): 6,986 s on 32 vCPUs (AMD EPYC).", "ωB97X-D3(BJ) relaxations and vibrations, and single points in four functionals, in PySCF (5 atoms): 15 s on 4 vCPUs (AMD EPYC).", "search for a reaction's path, with the learned potential OrbMol-v2, 2 runs (40 atoms): 3,612 to 5,403 s each on 16 vCPUs (AMD EPYC).", "ωB97X-D3(BJ) saddle search and vibrations, and single points in four functionals, in PySCF (40 atoms): 7,860 s on 32 vCPUs (Intel Xeon).", "ωB97X-D3(BJ) relaxation of a complex, its vibrations, and single points in four functionals, in PySCF (40 atoms): 11,582 s on 32 vCPUs (Intel Xeon)."]}